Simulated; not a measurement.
{"series": "The cleavage of fcc Cu on (1 1 1), with guests on Cu sites, 1 in 9 cells", "what_changes": "the guest", "about": "These values are gathered from the members' own records, and the series may have further members that aren't given here. A pair of members is compared in the methods that have both. The methods disagree on it if two put it in opposite orders, each by more than any stated margin, and it's otherwise too close to tell if one is within that margin. Signs are counted likewise. A percentage is null where the mean size is within the margin. Agreement between methods doesn't show that they're right.", "quantities": [{"quantity": "the change in the relaxed work of separation, in eV for each guest", "methods_and_checks": ["The work of separation is the energy to part the crystal at a cut, per unit area, and so is the sum of the two new faces' energies. The rigid one moves the two sides apart with no atom relaxed, and the traction is its slope with the opening. The relaxed work's change for each guest is the guest's energy on the new face less that in the crystal, which is the segregation energy in Rice and Wang's theory of embrittlement. A negative one weakens the crystal. The number of guests is fixed, as in a fast fracture, and every cell is neutral. r²SCAN relaxed a member in VASP 6.6.1 (a patched build), and any other functional is a single point on its structures, strained to its own lattice but for HSE06 and r²SCAN+rVV10. On the cases calculated so far, the main method missed its check against published measurements, most of them taken from abstracts or at second hand: against solutes' measured enthalpies of segregation to elements' surfaces, the sign was right in 63 of 69. The size was off by 85% (0.33 eV) at the median of 30, and typically 1.7 times the measured one, and the order was right in 87% of the pairs whose measurements differ by over 30%."], "members": [{"member": "Al", "r2SCAN": -0.19, "PBEsol": -0.2, "RPBE": -0.04, "r2SCAN+rVV10": -0.24}, {"member": "S", "r2SCAN": -1.61, "PBEsol": -1.43, "RPBE": -1.3, "r2SCAN+rVV10": -1.61}, {"member": "Mn", "r2SCAN": -0.17, "PBEsol": 0.03, "RPBE": 0.04, "r2SCAN+rVV10": -0.18}, {"member": "Ru", "note": "From either of two starts, a single point for PBEsol's value kept under half the moments of the state that it repeats, so it may be another magnetic state's. From either of two starts, a single point for RPBE's value kept under half the moments of the state that it repeats, so it may be another magnetic state's.", "r2SCAN": 0.29, "PBEsol": 0.34, "RPBE": 0.36, "r2SCAN+rVV10": 0.33}, {"member": "Ag", "r2SCAN": -0.58, "PBEsol": -0.53, "RPBE": -0.48, "r2SCAN+rVV10": -0.56}, {"member": "In", "r2SCAN": -1.29, "PBEsol": -1.22, "RPBE": -1.03, "r2SCAN+rVV10": -1.29}, {"member": "Sn", "r2SCAN": -1.56, "PBEsol": -1.45, "RPBE": -1.19, "r2SCAN+rVV10": -1.56}, {"member": "Bi", "r2SCAN": -2.91, "PBEsol": -2.7, "RPBE": -2.29, "r2SCAN+rVV10": -2.9}], "agreement": {"margin": 0.03, "all methods": {"on_each_member's_sign": {"agree": 7, "disagree": 1}, "on_each_pair's_order": {"agree": 26, "disagree": 0, "too_close_to_tell": 2}}, "PBEsol against r2SCAN": {"on_each_member's_sign": {"agree": 7, "disagree": 0, "too_close_to_tell": 1}, "on_each_pair's_order": {"agree": 26, "disagree": 0, "too_close_to_tell": 2}, "mean_difference": 0.108, "mean_absolute_difference_as_percent_of_the_mean_size": 10.2, "mean_absolute_difference_in_changes_between_members_as_percent_of_their_mean_size": 7.9}, "RPBE against r2SCAN": {"on_each_member's_sign": {"agree": 7, "disagree": 1}, "on_each_pair's_order": {"agree": 27, "disagree": 0, "too_close_to_tell": 1}, "mean_difference": 0.261, "mean_absolute_difference_as_percent_of_the_mean_size": 24.3, "mean_absolute_difference_in_changes_between_members_as_percent_of_their_mean_size": 16.6}, "r2SCAN+rVV10 against r2SCAN": {"on_each_member's_sign": {"agree": 8, "disagree": 0}, "on_each_pair's_order": {"agree": 27, "disagree": 0, "too_close_to_tell": 1}, "mean_difference": 0.00125, "mean_absolute_difference_as_percent_of_the_mean_size": 1.5, "mean_absolute_difference_in_changes_between_members_as_percent_of_their_mean_size": 2.4}}}, {"quantity": "the change in the peak of the rigid traction, in per cent", "methods_and_checks": ["The work of separation is the energy to part the crystal at a cut, per unit area, and so is the sum of the two new faces' energies. The rigid one moves the two sides apart with no atom relaxed, and the traction is its slope with the opening. The relaxed work's change for each guest is the guest's energy on the new face less that in the crystal, which is the segregation energy in Rice and Wang's theory of embrittlement. A negative one weakens the crystal. The number of guests is fixed, as in a fast fracture, and every cell is neutral. r²SCAN relaxed a member in VASP 6.6.1 (a patched build), and any other functional is a single point on its structures, strained to its own lattice but for HSE06 and r²SCAN+rVV10. On the cases calculated so far, the main method missed its check against published measurements, most of them taken from abstracts or at second hand: against solutes' measured enthalpies of segregation to elements' surfaces, the sign was right in 63 of 69. The size was off by 85% (0.33 eV) at the median of 30, and typically 1.7 times the measured one, and the order was right in 87% of the pairs whose measurements differ by over 30%."], "members": [{"member": "Al", "r2SCAN": -0.8, "PBEsol": -1.7, "RPBE": -0.6, "r2SCAN+rVV10": -0.7}, {"member": "S", "r2SCAN": -15.9, "PBEsol": -12.9, "RPBE": -14.6, "r2SCAN+rVV10": -14.7}, {"member": "Mn", "r2SCAN": -1.5, "PBEsol": -1.0, "RPBE": -0.5, "r2SCAN+rVV10": -1.6}, {"member": "Ru", "note": "From either of two starts, a single point for PBEsol's value kept under half the moments of the state that it repeats, so it may be another magnetic state's. From either of two starts, a single point for RPBE's value kept under half the moments of the state that it repeats, so it may be another magnetic state's.", "r2SCAN": 5.5, "PBEsol": 5.2, "RPBE": 7.0, "r2SCAN+rVV10": 5.2}, {"member": "Ag", "r2SCAN": -4.7, "PBEsol": -4.1, "RPBE": -4.5, "r2SCAN+rVV10": -4.0}, {"member": "In", "r2SCAN": -8.0, "PBEsol": -7.7, "RPBE": -7.8, "r2SCAN+rVV10": -7.5}, {"member": "Sn", "r2SCAN": -9.9, "PBEsol": -9.0, "RPBE": -9.5, "r2SCAN+rVV10": -9.4}, {"member": "Bi", "r2SCAN": -18.2, "PBEsol": -15.9, "RPBE": -17.1, "r2SCAN+rVV10": -16.9}], "agreement": {"margin": 1.0, "all methods": {"on_each_member's_sign": {"agree": 6, "disagree": 0, "too_close_to_tell": 2}, "on_each_pair's_order": {"agree": 27, "disagree": 0, "too_close_to_tell": 1}}, "PBEsol against r2SCAN": {"on_each_member's_sign": {"agree": 6, "disagree": 0, "too_close_to_tell": 2}, "on_each_pair's_order": {"agree": 27, "disagree": 0, "too_close_to_tell": 1}, "mean_difference": 0.8, "mean_absolute_difference_as_percent_of_the_mean_size": 13.6, "mean_absolute_difference_in_changes_between_members_as_percent_of_their_mean_size": 15.6}, "RPBE against r2SCAN": {"on_each_member's_sign": {"agree": 6, "disagree": 0, "too_close_to_tell": 2}, "on_each_pair's_order": {"agree": 27, "disagree": 0, "too_close_to_tell": 1}, "mean_difference": 0.737, "mean_absolute_difference_as_percent_of_the_mean_size": 9.1, "mean_absolute_difference_in_changes_between_members_as_percent_of_their_mean_size": 6.6}, "r2SCAN+rVV10 against r2SCAN": {"on_each_member's_sign": {"agree": 7, "disagree": 0, "too_close_to_tell": 1}, "on_each_pair's_order": {"agree": 27, "disagree": 0, "too_close_to_tell": 1}, "mean_difference": 0.488, "mean_absolute_difference_as_percent_of_the_mean_size": 7.3, "mean_absolute_difference_in_changes_between_members_as_percent_of_their_mean_size": 7.2}}}]}